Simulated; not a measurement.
{"material": "Pnnm OsAs₂(010) on P-31m SrSb₂O₆(11-20)", "family": "junctions of semiconductors and insulators", "design": {"substrate": "SrSb2O6", "film": "OsAs2", "fit": 1}, "method": "One abrupt interface between two stoichiometric slabs in vacuum, at 0 K, with the film strained to the substrate. Indices are on the axes of each space group's standard setting. Each crystal was relaxed beforehand in r²SCAN+rVV10 in VASP. The learned potential PET-MAD ranked its faces and endings, and with D3 chose the arrangement, and but for magnetic metals and some other magnets set the film's thinning and inner displacements and each slab's far face, which DFT holds as they are. r²SCAN+rVV10 in our DFT code (PAW, 480 eV, dipole correction) relaxed up to 6 Å on each side of the interface, and the same atoms of each slab alone, for up to three pairs of endings. The values are those of the pair with the highest work of separation less the cost of its two cuts, which is the potential's less what the bare slabs gain in DFT. Band edges are those of the unstrained bulk crystals in HSE06, plus any spin–orbit shift from r²SCAN in VASP, lined up by the atoms' potentials in each slab's middle, and followed to the interface along any field there.", "check_against_measurements": {"summary": "The valence offsets were compared with published measurements on 103 pairs, whatever face was measured, and the conduction offsets on 40, many of them derived from measured gaps. They were 0.91 and 0.93 eV off (root mean square). Half of the valence offsets were within 0.38 eV, but 19 missed by over 1 eV, and the worst by 3.9 eV. Sorted afterwards, those with a face that is said to be made neutral by a partly filled plane, or with a warning of a field, did no better than predicting no change, and those with a gap of over 6 eV were about 1.2 eV off. The work and the dipole are unchecked. About a fifth of the library was added after this comparison: most of its magnets, ordered alloys and semimetals, every crystal of over 24 atoms, and those with Pr, Nd or a noble gas.", "properties": {"valence offset": {"bar": "missed, with a mean error in a change of 0.92 eV, against a bar of 0.35 and 1.76 for predicting no change", "least_change_taken_as_resolved": "0.95 eV"}, "conduction offset": {"bar": "missed, with a mean error in a change of 0.70 eV, against a bar of 0.35 and 1.42 for predicting no change", "least_change_taken_as_resolved": "0.95 eV"}}}, "warnings": ["Nothing tests how far the two crystals would react in time, or whether this interface could be grown. Other faces, endings or oxygen contents can give very different values."], "substrate": {"formula": "SrSb2O6", "space_group": "P-31m", "lattice_lengths_A": [5.286, 5.286, 5.347], "face": "(11-20)", "cells_in_the_ending": 1, "outer_planes_before_relaxing": "O₂, O at 0.3 Å, SrSb₂ at 1.0 Å, O at 1.6 Å", "on_the_relaxed_bare_face": "each element's outermost atom lies at a depth of 0.0 Å for O, 1.0 Å for Sr and 1.1 Å for Sb", "hse06_gap_eV": 4.86, "r2scan_rvv10_gap_without_spin_orbit_coupling_eV": 3.7, "spin_orbit_coupling_included": true, "bare_ionisation_energy_eV": 8.85, "bare_electron_affinity_eV": 3.99}, "film": {"formula": "OsAs2", "space_group": "Pnnm", "lattice_lengths_A": [5.411, 6.197, 3.027], "face": "(010)", "cells_in_the_ending": 1, "outer_planes_before_relaxing": "As, Os at 0.8 Å, As at 1.7 Å", "on_the_relaxed_bare_face": "each element's outermost atom lies at a depth of 0.0 Å for As and 1.0 Å for Os", "note": "The lattice lengths are the unstrained crystal's, and the bare levels the strained film's.", "hse06_gap_eV": 1.25, "r2scan_rvv10_gap_without_spin_orbit_coupling_eV": 0.81, "spin_orbit_coupling_included": true, "bare_ionisation_energy_eV": 5.84, "bare_electron_affinity_eV": 4.59}, "fit": "3 cells of OsAs₂(010) on 1 of SrSb₂O₆(11-20), with [100] along [0001], in 49.0 Å² and 135 atoms; the film is strained by +0.8% and −1.2% in the plane and +0.4% along its normal", "values": {"valence_offset_eV": 2.9, "conduction_offset_eV": -0.7, "work_of_separation_J_per_m2": 1.87, "shortest_distance_across_A": 2.2, "interface_dipole_eV": -0.11, "alignment": "straddling (type I), with the lower conduction edge in OsAs₂ and the higher valence edge in OsAs₂"}, "standard_errors": {}, "definitions": {"valence_offset_eV": "The film's valence edge less the substrate's.", "conduction_offset_eV": "The film's conduction edge less the substrate's.", "work_of_separation_J_per_m2": "The energy to part the interface into two relaxed slabs, with the film still strained.", "shortest_distance_across_A": "The shortest distance between an atom of the substrate and one of the film.", "interface_dipole_eV": "How far joining raises the film's levels against the substrate's, from where a common vacuum level puts them."}, "search": ["the learned potential PET-MAD, with D3's dispersion, relaxed 32 placings, and has a work of separation of 2.10 J/m² for this one", "SrSb₂O₆ ends, before relaxing and in one cell of its face, in O₂, O at 0.3 Å, SrSb₂ at 1.0 Å, O at 1.6 Å", "OsAs₂ ends, before relaxing and in one cell of its face, in As, Os at 0.8 Å, As at 1.7 Å"], "other_endings": [], "bonding": "shortest distance across 2.20 Å (Os–O, the film's atom first); contacts within 1.17 times their covalent radii and 0.7 Å of both atoms' shortest: Os–O 6.1 per nm² at 2.20–2.27 Å, As–Sb 4.1 per nm² at 2.68 Å, As–Sr 2.0 per nm² at 2.93 Å", "structure": {"cell_A": [[5.347, 0.0, 0.0], [0.0, 9.156, 0.0], [0.0, 0.0, 56.0]], "symbols": "O O O Sr Sb Sb O O O O O O Sr Sb Sb O O O O O O Sr Sb Sb O O O O O O Sr Sb Sb O O O O O O Sr Sb Sb O O O O O O Sr Sb Sb O O O O O O Sr Sb Sb O O O As Os As As Os As As Os As As Os As As Os As As Os As As Os As As Os As As Os As As Os As As Os As As Os As As Os As As Os As As Os As As Os As As Os As As Os As As Os As As Os As As Os As As Os As As Os As As Os As", "substrate_atoms": 63, "positions_from_the_learned_potential_A": [[1.59, 1.7, 6.74], [1.59, 7.45, 6.74], [1.15, 4.58, 7.32], [0.12, 9.15, 7.75], [2.3, 6.11, 7.8], [2.3, 3.04, 7.81], [3.58, 4.58, 8.07], [3.7, 7.31, 8.73], [3.7, 1.84, 8.73], [1.46, 6.31, 9.56], [1.46, 2.85, 9.57], [1.57, 9.15, 9.77], [5.22, 4.58, 10.33], [2.68, 1.53, 10.43], [2.68, 7.62, 10.43], [3.81, 9.15, 11.03], [3.79, 2.85, 11.43], [3.79, 6.3, 11.43], [1.57, 1.73, 12.08], [1.57, 7.43, 12.08], [1.57, 4.58, 12.43], [0.0, 9.16, 13.08], [2.67, 6.1, 13.08], [2.67, 3.05, 13.08], [3.78, 4.58, 13.73], [3.78, 7.43, 14.07], [3.78, 1.73, 14.07], [1.57, 6.3, 14.73], [1.57, 2.85, 14.73], [1.57, 9.16, 15.07], [0.0, 4.58, 15.72], [2.67, 1.53, 15.72], [2.67, 7.63, 15.72], [3.78, 9.16, 16.37], [3.78, 2.85, 16.72], [3.78, 6.3, 16.72], [1.57, 1.73, 17.37], [1.57, 7.43, 17.37], [1.57, 4.58, 17.71], [0.0, 9.16, 18.36], [2.67, 6.1, 18.36], [2.67, 3.05, 18.36], [3.78, 4.58, 19.02], [3.76, 7.43, 19.37], [3.76, 1.72, 19.37], [1.57, 6.28, 20.04], [1.57, 2.88, 20.04], [1.48, 0.0, 20.47], [0.04, 4.58, 21.08], [2.67, 1.55, 21.02], [2.66, 7.61, 21.02], [3.78, 0.0, 21.51], [3.9, 2.76, 22.06], [3.9, 6.39, 22.06], [1.66, 1.74, 22.72], [1.66, 7.42, 22.73], [1.91, 4.58, 22.98], [5.31, 0.0, 23.23], [2.86, 6.18, 23.77], [2.86, 2.98, 23.77], [3.94, 4.58, 24.58], [3.98, 7.54, 24.65], [3.98, 1.62, 24.65], [3.85, 7.63, 49.26], [2.19, 0.0, 48.23], [0.37, 7.63, 47.55], [3.0, 0.0, 46.05], [4.77, 7.63, 45.25], [1.15, 0.0, 44.4], [3.85, 7.64, 42.98], [2.09, 9.15, 42.15], [0.33, 7.62, 41.31], [3.0, 9.14, 39.87], [4.76, 7.63, 39.04], [1.18, 0.02, 38.2], [3.85, 7.64, 36.76], [2.09, 9.15, 35.92], [0.33, 7.62, 35.09], [3.0, 9.14, 33.65], [4.76, 7.63, 32.81], [1.18, 0.02, 31.97], [3.85, 7.64, 30.54], [2.1, 0.0, 29.72], [0.33, 7.64, 28.86], [3.04, 0.01, 27.47], [4.79, 7.63, 26.61], [1.26, 0.01, 25.85], [3.85, 1.53, 49.26], [2.19, 3.05, 48.23], [0.37, 1.53, 47.55], [3.0, 3.06, 46.05], [4.77, 1.53, 45.25], [1.15, 3.05, 44.4], [3.85, 1.54, 42.98], [2.09, 3.05, 42.15], [0.33, 1.51, 41.31], [3.0, 3.04, 39.87], [4.76, 1.52, 39.04], [1.18, 3.07, 38.2], [3.85, 1.54, 36.76], [2.09, 3.05, 35.92], [0.33, 1.51, 35.09], [3.0, 3.04, 33.65], [4.76, 1.52, 32.81], [1.18, 3.07, 31.97], [3.85, 1.53, 30.54], [2.09, 3.06, 29.71], [0.33, 1.52, 28.86], [3.06, 3.06, 27.48], [4.79, 1.54, 26.61], [1.22, 3.03, 25.89], [3.85, 4.58, 49.26], [2.19, 6.11, 48.23], [0.37, 4.58, 47.55], [3.0, 6.11, 46.05], [4.77, 4.58, 45.25], [1.15, 6.11, 44.4], [3.85, 4.59, 42.98], [2.09, 6.1, 42.15], [0.33, 4.56, 41.31], [3.0, 6.09, 39.87], [4.76, 4.57, 39.04], [1.18, 6.12, 38.2], [3.85, 4.59, 36.76], [2.09, 6.1, 35.92], [0.33, 4.56, 35.09], [3.0, 6.09, 33.65], [4.76, 4.57, 32.81], [1.18, 6.12, 31.97], [3.85, 4.58, 30.53], [2.09, 6.11, 29.71], [0.34, 4.58, 28.85], [3.06, 6.11, 27.48], [4.81, 4.58, 26.59], [1.22, 6.14, 25.89]], "relaxed_positions_A": [[1.59, 1.7, 6.74], [1.59, 7.45, 6.74], [1.15, 4.58, 7.32], [0.12, 9.15, 7.75], [2.3, 6.11, 7.8], [2.3, 3.04, 7.81], [3.58, 4.58, 8.07], [3.7, 7.31, 8.73], [3.7, 1.84, 8.73], [1.46, 6.31, 9.56], [1.46, 2.85, 9.57], [1.57, 9.15, 9.77], [5.22, 4.58, 10.33], [2.68, 1.53, 10.43], [2.68, 7.62, 10.43], [3.81, 9.15, 11.03], [3.79, 2.85, 11.43], [3.79, 6.3, 11.43], [1.57, 1.73, 12.08], [1.57, 7.43, 12.08], [1.57, 4.58, 12.43], [0.0, 9.16, 13.08], [2.67, 6.1, 13.08], [2.67, 3.05, 13.08], [3.78, 4.58, 13.73], [3.78, 7.43, 14.07], [3.78, 1.73, 14.07], [1.57, 6.3, 14.73], [1.57, 2.85, 14.73], [1.57, 9.16, 15.07], [0.0, 4.58, 15.72], [2.67, 1.53, 15.72], [2.67, 7.63, 15.72], [3.78, 9.16, 16.37], [3.78, 2.85, 16.72], [3.78, 6.3, 16.72], [1.57, 1.73, 17.37], [1.57, 7.43, 17.37], [1.57, 4.58, 17.71], [0.0, 9.16, 18.36], [2.67, 6.1, 18.36], [2.67, 3.05, 18.36], [3.78, 4.58, 19.02], [3.75, 7.44, 19.35], [3.75, 1.72, 19.35], [1.56, 6.29, 20.02], [1.56, 2.87, 20.02], [1.49, 0.0, 20.46], [0.06, 4.58, 21.09], [2.66, 1.55, 21.01], [2.66, 7.61, 21.01], [3.78, 0.0, 21.48], [3.9, 2.78, 22.02], [3.9, 6.38, 22.02], [1.66, 1.75, 22.7], [1.66, 7.41, 22.7], [1.91, 4.58, 22.97], [5.3, 0.0, 23.22], [2.89, 6.17, 23.74], [2.89, 2.99, 23.74], [3.95, 4.58, 24.52], [3.98, 7.52, 24.61], [3.98, 1.64, 24.61], [3.89, 7.63, 49.26], [2.23, -0.0, 48.23], [0.41, 7.63, 47.55], [3.04, 0.0, 46.05], [4.81, 7.63, 45.25], [1.19, -0.0, 44.4], [3.89, 7.64, 42.98], [2.13, 9.15, 42.14], [0.37, 7.61, 41.31], [3.04, 9.14, 39.87], [4.8, 7.62, 39.04], [1.21, 0.01, 38.2], [3.89, 7.64, 36.76], [2.13, 9.15, 35.92], [0.37, 7.61, 35.09], [3.04, 9.14, 33.65], [4.8, 7.62, 32.81], [1.21, 0.01, 31.97], [3.89, 7.63, 30.54], [2.14, 0.0, 29.72], [0.36, 7.64, 28.86], [3.06, 0.0, 27.47], [4.83, 7.63, 26.64], [1.3, 0.0, 25.82], [3.89, 1.53, 49.26], [2.23, 3.05, 48.23], [0.41, 1.52, 47.55], [3.04, 3.05, 46.05], [4.81, 1.53, 45.25], [1.19, 3.05, 44.4], [3.89, 1.53, 42.98], [2.13, 3.04, 42.14], [0.37, 1.51, 41.31], [3.04, 3.04, 39.87], [4.8, 1.52, 39.04], [1.21, 3.07, 38.2], [3.89, 1.53, 36.76], [2.13, 3.04, 35.92], [0.37, 1.51, 35.09], [3.04, 3.04, 33.65], [4.8, 1.52, 32.81], [1.21, 3.07, 31.97], [3.89, 1.53, 30.54], [2.13, 3.06, 29.71], [0.36, 1.52, 28.86], [3.07, 3.06, 27.47], [4.83, 1.53, 26.64], [1.25, 3.03, 25.86], [3.89, 4.58, 49.26], [2.23, 6.1, 48.23], [0.41, 4.58, 47.55], [3.04, 6.1, 46.05], [4.81, 4.58, 45.25], [1.19, 6.1, 44.4], [3.89, 4.59, 42.98], [2.13, 6.09, 42.14], [0.37, 4.56, 41.31], [3.04, 6.09, 39.87], [4.8, 4.57, 39.04], [1.21, 6.12, 38.2], [3.89, 4.59, 36.76], [2.13, 6.09, 35.92], [0.37, 4.56, 35.09], [3.04, 6.09, 33.65], [4.8, 4.57, 32.81], [1.21, 6.12, 31.97], [3.89, 4.58, 30.53], [2.13, 6.1, 29.71], [0.36, 4.58, 28.85], [3.07, 6.1, 27.47], [4.84, 4.58, 26.6], [1.25, 6.13, 25.86]], "largest_force_eV_per_A": 0.062}, "run_times": ["structure search with the learned potential PET-MAD and D3 (135 atoms): 372 s on 16 vCPUs (AMD EPYC).", "r²SCAN+rVV10 potentials and edges of a bulk crystal in our DFT code, 2 runs (6 to 9 atoms): 5 to 11 s each on 16 vCPUs (AMD EPYC, Intel Xeon).", "HSE06 band edges of a bulk crystal in our DFT code, 2 runs (6 to 9 atoms): 9 s each on 16 vCPUs (AMD EPYC).", "r²SCAN+rVV10 relaxation of a slab in our DFT code, 3 runs (63 to 135 atoms): 42 to 894 s each on 16 vCPUs (AMD EPYC).", "r²SCAN+rVV10 single point of a slab in our DFT code, 3 runs (63 to 135 atoms): 47 to 188 s each on 16 vCPUs (AMD EPYC, Intel Xeon)."]}